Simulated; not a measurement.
{"property": "segregation of a dopant, solute or vacancy to a planar fault", "host": "Nb", "host_structure": "bcc", "fault": "top of the slip by 1/2[1 -1 1] on (1 1 0)", "guest": "P on a site of Nb", "series": ["Guests on sites of Nb at the top of the slip by 1/2[1 -1 1] on (1 1 0) in bcc Nb"], "definition": "A segregation energy is that of the cell with the guest at a site, less that with it at the reference, 10.6 Å from the fault's middle. A negative one means that the fault binds the guest. The crystal has slipped by 0.50 of the vector, where its energy is highest, so a negative one lowers the barrier to slip.", "method": "r²SCAN, with plane waves and PAW, in a fixed periodic cell of 108 sites, in which the faults lie 21 Å apart and the guest 9.3 Å from its images. The learned potential PET-MAD, which knows no charge, relaxed 15 starts, with the guest or its neighbours pushed off each site. r²SCAN relaxed every atom, from each ideal site, keeping each start's symmetry, with each atomic plane's centre held sideways. The plane waves faded out smoothly about a cutoff of 330 eV, with Gaussian smearing of 0.2 eV, and energies are taken to zero width. It was relaxed on 4×3×1 k-points, and its energy is on 7×6×2 (generalised). The DFT code's search for lower electronic states ran on each final structure, on the coarser mesh, and included magnetic ones. PBEsol and RPBE repeated the main sites as single points on r²SCAN's structures, at 300 and 300 eV. The structures were scaled by 0.991 for PBEsol and 1.008 for RPBE, which brings the pure host to that functional's own volume. There is no spin–orbit coupling, and no vibration or temperature. Neighbours are listed out to 3.49 Å, or to 1.22 times the nearest one's distance if that is more.", "known_errors": "These segregation energies haven't been checked against measurements. Wider or longer cells, or denser k-meshes, moved the energies of ten substitutional solutes in nonmagnetic elemental metals by 0.005 eV (5%) on average, and at most by 0.02. Larger cells weren't tried in compounds. A search with three times the starts and no symmetry changed one of 13 cases drawn at random, none of them an interstitial, by over 0.01 eV. That was Ni in TiN, by 0.06, which can leave its site in several directions. A metal's expansion is an estimate, corrected by the finer mesh's stress and a guessed stiffness, and can differ by 0.05 Å from its relaxed structure's.", "segregation_energy_on_the_site_nearest_the_fault's_middle_eV": {"r2SCAN": -0.496, "PBEsol": -0.44, "RPBE": -0.47}, "agreement": "The methods agree on the sign. They span 0.056, or 12% of their mean size.", "sites": [{"height_ang": -1.25, "segregation_energy_eV": {"r2SCAN": -0.496, "PBEsol": -0.44, "RPBE": -0.47}, "r2SCAN": {"without_the_guest": {"neighbours_ang": "4 Nb at 2.861, 2 Nb at 2.868, 2 Nb at 2.882, 2 Nb at 3.304, 2 Nb at 3.310", "bader_charge_e": -0.02}, "neighbours_ang": "1 Nb at 2.635, 1 Nb at 2.655, 1 Nb at 2.663, 1 Nb at 2.698, 1 Nb at 2.820, 1 Nb at 2.848, 1 Nb at 2.884, 1 Nb at 2.889, 2 Nb at 3.085, 1 Nb at 3.302, 1 Nb at 3.428", "move_off_the_site_ang": 0.28, "bader_charge_e": -1.47, "segregation_on_the_coarser_mesh_eV": -0.495}}, {"height_ang": -3.6, "segregation_energy_eV": {"r2SCAN": 0.198, "PBEsol": 0.211, "RPBE": 0.178}, "r2SCAN": {"without_the_guest": {"neighbours_ang": "2 Nb at 2.846, 4 Nb at 2.861, 2 Nb at 2.868, 2 Nb at 3.291, 2 Nb at 3.304, 2 Nb at 3.310", "bader_charge_e": 0.02}, "neighbours_ang": "1 Nb at 2.726, 1 Nb at 2.747, 1 Nb at 2.809, 1 Nb at 2.828, 1 Nb at 2.840, 1 Nb at 2.857, 1 Nb at 2.899, 1 Nb at 2.926, 2 Nb at 3.146, 1 Nb at 3.222, 1 Nb at 3.308, 2 Nb at 3.416", "move_off_the_site_ang": 0.13, "bader_charge_e": -1.39, "segregation_on_the_coarser_mesh_eV": 0.215}}, {"height_ang": -5.91, "segregation_energy_eV": {"r2SCAN": 0.048}, "r2SCAN": {"without_the_guest": {"neighbours_ang": "2 Nb at 2.846, 6 Nb at 2.862, 2 Nb at 3.291, 4 Nb at 3.305", "bader_charge_e": 0.01}, "neighbours_ang": "2 Nb at 2.805, 1 Nb at 2.810, 3 Nb at 2.817, 2 Nb at 2.827, 2 Nb at 3.264, 2 Nb at 3.268, 1 Nb at 3.274, 1 Nb at 3.296", "move_off_the_site_ang": 0.01, "bader_charge_e": -1.41, "segregation_on_the_coarser_mesh_eV": 0.072}}, {"height_ang": -8.25, "segregation_energy_eV": {"r2SCAN": -0.013}, "r2SCAN": {"without_the_guest": {"neighbours_ang": "8 Nb at 2.862, 6 Nb at 3.305", "bader_charge_e": 0.0}, "neighbours_ang": "1 Nb at 2.797, 1 Nb at 2.803, 3 Nb at 2.823, 3 Nb at 2.829, 2 Nb at 3.251, 1 Nb at 3.271, 1 Nb at 3.287, 1 Nb at 3.293, 1 Nb at 3.298", "move_off_the_site_ang": 0.03, "bader_charge_e": -1.41, "segregation_on_the_coarser_mesh_eV": 0.007}}, {"height_ang": -10.59, "role": "the reference", "stands_at_eV": 0.0, "r2SCAN": {"without_the_guest": {"neighbours_ang": "8 Nb at 2.861, 6 Nb at 3.304", "bader_charge_e": 0.0}, "neighbours_ang": "4 Nb at 2.810, 4 Nb at 2.827, 4 Nb at 3.269, 2 Nb at 3.277", "move_off_the_site_ang": 0.0, "bader_charge_e": -1.41}}], "change_in_the_fault's_energy_for_each_percent_of_those_sites_mJ_per_m2": {"about": "It's an estimate for dilute guests spread at random, with no segregation. One part sums the energies on the 6 atomic planes of Nb nearest the fault, and is uncertain by about 1.6, from the reference alone. The other is from the fault's own stress, as each per cent changes the lattice by −0.128%, taken as alike along all axes.", "r2SCAN": -12.8, "its_parts": {"from_the_sites": -10.4, "from_the_lattice": -2.4}}, "relaxation_volume_at_the_reference_from_the_cell's_pressure_r2SCAN_ang3": -7.0, "clean_fault_r2SCAN": {"energy_mJ_per_m2": 670, "expansion_along_the_normal_ang": 0.15, "volume_for_each_site_ang3": 18.16}, "perfect_crystal_r2SCAN": {"space_group": "Im-3m (229)", "unstrained_cell_to_which_the_indices_refer": {"a_ang": 3.304, "b_ang": 3.304, "c_ang": 3.304, "alpha": 90.0, "beta": 90.0, "gamma": 90.0}, "bulk_modulus_at_fixed_shape_and_sites_GPa": 174}, "structures_r2SCAN": {"about": "The atoms are those nearest the guest, in Å from it, with z along the fault's normal.", "cell_ang": [[7.629, -5.395, 0.0], [1.907, 10.79, 0.0], [-1.431, 0.0, 21.181]], "at_a_height_of_-1.25_ang": ["P 0.000 0.000 0.000", "Nb 0.868 -2.470 0.299", "Nb -0.795 2.515 0.302", "Nb -0.976 -1.310 -2.102", "Nb 1.024 1.379 -2.080", "Nb -2.811 0.029 0.217", "Nb 2.838 0.054 0.227", "Nb -1.341 0.054 2.552", "Nb 1.360 0.041 2.549", "Nb -1.849 1.372 -2.054", "Nb 1.904 -1.300 -2.052", "Nb -1.934 -2.660 0.295", "Nb 1.991 2.774 0.301", "Nb -0.446 -2.775 2.792", "Nb 0.485 2.849 2.797", "Nb 0.028 0.036 -4.416", "Nb -0.019 -3.983 -2.039", "Nb 2.388 -2.694 2.712", "Nb -3.832 -1.300 -2.054", "Nb 0.054 4.064 -2.038", "Nb -2.353 2.788 2.714", "Nb 3.863 1.383 -2.047", "Nb -3.783 2.734 0.271", "Nb -4.205 0.029 2.733", "Nb -3.318 -2.641 2.805", "Nb 3.366 2.707 2.810", "Nb 0.959 -2.641 -4.372", "Nb 0.506 -1.300 5.018", "Nb -2.842 0.044 -4.379", "Nb -0.905 2.713 -4.370"], "at_the_reference": ["P 0.000 0.000 0.000", "Nb 0.942 1.328 -2.289", "Nb -0.942 -1.328 2.289", "Nb 0.941 1.328 2.291", "Nb -0.941 -1.328 -2.291", "Nb -0.937 2.667 -0.001", "Nb 0.937 -2.667 0.001", "Nb 2.828 0.001 -0.003", "Nb -2.828 -0.001 0.003", "Nb -1.896 1.342 2.300", "Nb 1.896 -1.342 -2.300", "Nb -1.896 1.340 -2.303", "Nb 1.896 -1.340 2.303", "Nb 1.893 2.674 0.000", "Nb -1.893 -2.674 0.000", "Nb 0.002 0.001 -4.647", "Nb -0.002 -0.001 4.647", "Nb -0.002 4.043 2.323", "Nb -0.001 4.042 -2.325", "Nb 0.001 -4.042 2.325", "Nb 0.002 -4.043 -2.323", "Nb 3.815 1.345 2.322", "Nb 3.814 1.346 -2.322", "Nb -3.814 -1.346 2.322", "Nb -3.815 -1.345 -2.322", "Nb 3.815 -2.697 0.000"]}, "run_times": ["r²SCAN relaxation of the perfect crystal, in the DFT code (1 atoms): 10 s on 8 vCPUs (AMD EPYC).", "r²SCAN single points of the perfect crystal, in the DFT code (9 atoms): 92 s on 8 vCPUs (AMD EPYC).", "r²SCAN relaxations and single points along a slip, in the DFT code (9 atoms): 544 s on 16 vCPUs (AMD EPYC).", "a search of a guest's sites and forms on the learned potential PET-MAD (108 atoms): 48 s on 16 vCPUs (AMD EPYC).", "r²SCAN runs of the wide cell without a guest, in the DFT code, 2 runs (108 atoms): 214 to 439 s each on 16 vCPUs (AMD EPYC).", "r²SCAN relaxation and single point of a guest at one site, in the DFT code, 5 runs (108 atoms): 951 to 1,380 s each on 16 vCPUs (AMD EPYC).", "PBEsol search for the perfect crystal's volume, in the DFT code (1 atoms): 4 s on 8 vCPUs (AMD EPYC).", "PBEsol single points on r²SCAN's structures, in the DFT code, 3 runs (108 atoms): 407 to 583 s each on 16 vCPUs (AMD EPYC).", "RPBE search for the perfect crystal's volume, in the DFT code (1 atoms): 4 s on 8 vCPUs (AMD EPYC).", "RPBE single points on r²SCAN's structures, in the DFT code, 3 runs (108 atoms): 593 to 1,116 s each on 16 vCPUs (AMD EPYC 9755, Intel Xeon, Intel Xeon 6975P-C)."]}